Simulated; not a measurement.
{"material": "P-4m2 InGaP₂(100) [zincblende (110)] on Pca2₁ HfO₂(110)", "family": "junctions of semiconductors and insulators", "design": {"substrate": "HfO2 Pca2_1", "film": "InGaP2", "fit": 1}, "method": "One abrupt interface between two stoichiometric slabs in vacuum, at 0 K, with the film strained to the substrate. Indices are on the axes of each space group's standard setting. Each crystal was relaxed beforehand in r²SCAN+rVV10 in VASP. The learned potential PET-MAD ranked its faces and endings, and with D3 chose the arrangement, and but for magnetic metals and some other magnets set the film's thinning and inner displacements and each slab's far face, which DFT holds as they are. r²SCAN+rVV10 in our DFT code (PAW, 480 eV, dipole correction) relaxed up to 6 Å on each side of the interface, and the same atoms of each slab alone, for up to three pairs of endings. The values are those of the pair with the highest work of separation less the cost of its two cuts, which is the potential's less what the bare slabs gain in DFT. Band edges are those of the unstrained bulk crystals in HSE06, plus any spin–orbit shift from r²SCAN in VASP, lined up by the atoms' potentials in each slab's middle, and followed to the interface along any field there.", "check_against_measurements": {"summary": "The valence offsets were compared with published measurements on 103 pairs, whatever face was measured, and the conduction offsets on 40, many of them derived from measured gaps. They were 0.91 and 0.93 eV off (root mean square). Half of the valence offsets were within 0.38 eV, but 19 missed by over 1 eV, and the worst by 3.9 eV. Sorted afterwards, those with a face that is said to be made neutral by a partly filled plane, or with a warning of a field, did no better than predicting no change, and those with a gap of over 6 eV were about 1.2 eV off. The work and the dipole are unchecked. About a fifth of the library was added after this comparison: most of its magnets, ordered alloys and semimetals, every crystal of over 24 atoms, and those with Pr, Nd or a noble gas.", "properties": {"valence offset": {"bar": "missed, with a mean error in a change of 0.92 eV, against a bar of 0.35 and 1.76 for predicting no change", "least_change_taken_as_resolved": "0.95 eV"}, "conduction offset": {"bar": "missed, with a mean error in a change of 0.70 eV, against a bar of 0.35 and 1.42 for predicting no change", "least_change_taken_as_resolved": "0.95 eV"}}}, "warnings": ["Under this face, InGaP₂'s ordered cell has planes with unlike shares of In and Ga, where a random alloy's are alike. So its bare levels and the values belong to this ordering and ending, and needn't be the alloy's.", "InGaP₂ is a small ordered cell, which stands for a crystal whose mixed atoms are usually disordered. Its gap and band edges may differ from a random one's by a few tenths of an eV.", "Nothing tests how far the two crystals would react in time, or whether this interface could be grown. Other faces, endings or oxygen contents can give very different values."], "caution": "Some of these results are doubtful; see the notes after them.", "substrate": {"formula": "HfO2", "space_group": "Pca2_1", "lattice_lengths_A": [5.223, 5.015, 5.037], "face": "(110)", "cells_in_the_ending": 1, "outer_planes_before_relaxing": "HfO₃, Hf at 0.4 Å, O at 0.9 Å, O at 1.3 Å", "on_the_relaxed_bare_face": "each element's outermost atom lies at a depth of 0.0 Å for O and 0.4 Å for Hf", "hse06_gap_eV": 6.04, "r2scan_rvv10_gap_without_spin_orbit_coupling_eV": 4.95, "spin_orbit_coupling_included": true, "bare_ionisation_energy_eV": 7.11, "bare_electron_affinity_eV": 1.07}, "film": {"formula": "InGaP2", "space_group": "P-4m2", "lattice_lengths_A": [3.985, 3.985, 5.709], "face": "(100)", "cells_in_the_ending": 1, "outer_planes_before_relaxing": "GaP, InP at 2.0 Å", "on_the_relaxed_bare_face": "each element's outermost atom lies at a depth of 0.0 Å for P, 0.7 Å for Ga and 2.1 Å for In", "note": "The lattice lengths are the unstrained crystal's, and the bare levels the strained film's.", "hse06_gap_eV": 1.78, "r2scan_rvv10_gap_without_spin_orbit_coupling_eV": 1.39, "spin_orbit_coupling_included": true, "bare_ionisation_energy_eV": 5.83, "bare_electron_affinity_eV": 4.05}, "fit": "3 cells of InGaP₂(100) on 2 of HfO₂(110), with [011] along [1-10], in 72.9 Å² and 192 atoms; the film is strained by +4.3% and +2.5% in the plane and −1.7% along its normal", "values": {"valence_offset_eV": 3.25, "conduction_offset_eV": -1.01, "work_of_separation_J_per_m2": 0.96, "shortest_distance_across_A": 1.85, "interface_dipole_eV": 1.98, "alignment": "straddling (type I), with the lower conduction edge in InGaP₂ and the higher valence edge in InGaP₂"}, "standard_errors": {}, "definitions": {"valence_offset_eV": "The film's valence edge less the substrate's.", "conduction_offset_eV": "The film's conduction edge less the substrate's.", "work_of_separation_J_per_m2": "The energy to part the interface into two relaxed slabs, with the film still strained.", "shortest_distance_across_A": "The shortest distance between an atom of the substrate and one of the film.", "interface_dipole_eV": "How far joining raises the film's levels against the substrate's, from where a common vacuum level puts them."}, "search": ["the learned potential PET-MAD, with D3's dispersion, relaxed 128 placings of 4 pairs of endings, and has a work of separation of 1.03 J/m² for this one", "HfO₂ ends, before relaxing and in one cell of its face, in HfO₃, Hf at 0.4 Å, O at 0.9 Å, O at 1.3 Å", "InGaP₂ ends, before relaxing and in one cell of its face, in GaP, InP at 2.0 Å", "InGaP₂'s indices are on its ordered cell's axes, and its (100) is the (110) face of its parent zincblende"], "other_endings": ["in the same DFT with InGaP₂ ending in InP, GaP at 2.0 Å, which ranks 0.05 J/m² behind: valence offset +2.72 eV, conduction offset −1.54 eV, dipole +1.13 eV and work of separation 0.91 J/m², with a bare ionisation energy of 5.52 eV for InGaP₂ and In–O nearest across (its joined cell's furthest atom, of In, moved 0.82 Å)", "in the same DFT with HfO₂ ending in O, Hf₂O at 0.6 Å, O₂ at 0.9 Å, HfO₃ at 2.4 Å and InGaP₂ ending in InP, GaP at 2.0 Å, which ranks 0.24 J/m² behind: valence offset +2.86 eV, conduction offset −1.40 eV, dipole +1.20 eV and work of separation 0.86 J/m², with a bare ionisation energy of 7.17 eV for HfO₂, a bare ionisation energy of 5.52 eV for InGaP₂ and In–O nearest across (its joined cell's furthest atom, of O, moved 1.25 Å; less sure, for a rearranged joined cell and the start of a reaction or of mixing)"], "bonding": "shortest distance across 1.85 Å (Ga–O, the film's atom first); contacts within 1.17 times their covalent radii and 0.7 Å of both atoms' shortest: Ga–O 2.7 per nm² at 1.85–1.93 Å, P–Hf 2.7 per nm² at 2.68–2.74 Å", "structure": {"cell_A": [[0.0, 7.24, 0.0], [-10.074, 0.0, 0.0], [0.0, 0.0, 53.76]], "symbols": "O O O Hf Hf O O Hf Hf O O O O O O Hf Hf O O Hf Hf O O O O O O Hf Hf O O Hf Hf O O O O O O Hf Hf O O Hf Hf O O O O O O Hf Hf O O Hf Hf O O O O O O Hf Hf O O Hf Hf O O O O O O Hf Hf O O Hf Hf O O O O O O Hf Hf O O Hf Hf O O O O O O Hf Hf O O Hf Hf O O O O O O Hf Hf O O Hf Hf O O O In P Ga P In P Ga P In P Ga P In P Ga P In P Ga P In P Ga P In P Ga P In P Ga P In P Ga P In P Ga P In P Ga P In P Ga P In P Ga P In P Ga P In P Ga P In P Ga P In P Ga P In P Ga P", "substrate_atoms": 120, "positions_from_the_learned_potential_A": [[-3.82, 3.31, 6.55], [-1.64, 0.47, 6.59], [-1.22, 3.24, 6.73], [-5.0, 4.9, 7.0], [-5.1, 1.58, 7.03], [-4.19, 6.81, 7.08], [-1.77, 5.32, 7.89], [-2.51, 3.36, 8.31], [-2.5, 7.16, 8.33], [-3.76, 1.67, 8.66], [-4.29, 4.51, 8.76], [-1.22, 1.63, 8.77], [-3.78, 6.79, 10.13], [-1.81, 3.94, 10.18], [-1.26, 6.7, 10.27], [-5.02, 1.24, 10.44], [-5.06, 5.04, 10.59], [-4.33, 3.07, 11.04], [-1.82, 1.58, 11.48], [-2.52, 6.87, 11.99], [-2.52, 3.38, 12.12], [-3.78, 5.2, 12.26], [-4.34, 0.69, 12.34], [-1.26, 5.09, 12.37], [-3.78, 3.04, 13.78], [-1.82, 0.19, 13.82], [-1.26, 2.92, 13.89], [-5.03, 4.74, 14.04], [-5.03, 1.25, 14.16], [-4.34, 6.54, 14.67], [-1.82, 5.05, 15.1], [-2.52, 3.11, 15.61], [-2.52, 6.85, 15.74], [-3.78, 1.43, 15.88], [-4.34, 4.16, 15.96], [-1.26, 1.32, 15.99], [-3.78, 6.51, 17.4], [-1.82, 3.67, 17.43], [-1.26, 6.39, 17.51], [-5.03, 0.98, 17.65], [-5.03, 4.72, 17.78], [-4.32, 2.79, 18.28], [-1.74, 1.29, 18.85], [-2.53, 6.59, 19.24], [-2.56, 3.07, 19.37], [-3.78, 4.95, 19.5], [-4.24, 0.51, 19.6], [-1.25, 4.7, 19.69], [-3.82, 2.91, 21.08], [-1.8, 6.98, 21.18], [-1.29, 2.52, 21.35], [-5.14, 4.51, 21.33], [-5.01, 1.05, 21.45], [-4.56, 6.36, 21.83], [-1.53, 4.73, 22.57], [-2.64, 2.99, 22.93], [-2.8, 6.29, 22.93], [-3.48, 1.14, 22.86], [-3.98, 4.41, 23.19], [-1.93, 6.86, 24.54], [-8.86, 3.31, 6.55], [-6.67, 0.47, 6.59], [-6.25, 3.24, 6.73], [-10.04, 4.9, 7.0], [-0.06, 1.58, 7.03], [-9.23, 6.81, 7.08], [-6.81, 5.32, 7.89], [-7.55, 3.36, 8.31], [-7.53, 7.16, 8.33], [-8.8, 1.67, 8.66], [-9.32, 4.51, 8.76], [-6.26, 1.63, 8.77], [-8.82, 6.79, 10.13], [-6.85, 3.94, 10.18], [-6.3, 6.7, 10.27], [-10.05, 1.24, 10.44], [-0.02, 5.04, 10.59], [-9.37, 3.07, 11.04], [-6.86, 1.58, 11.48], [-7.55, 6.87, 11.99], [-7.55, 3.38, 12.12], [-8.81, 5.2, 12.26], [-9.38, 0.69, 12.34], [-6.29, 5.09, 12.37], [-8.81, 3.04, 13.78], [-6.86, 0.19, 13.82], [-6.29, 2.92, 13.89], [-10.07, 4.74, 14.04], [-10.07, 1.25, 14.16], [-9.38, 6.54, 14.67], [-6.86, 5.05, 15.1], [-7.55, 3.11, 15.61], [-7.55, 6.85, 15.74], [-8.81, 1.43, 15.88], [-9.38, 4.16, 15.96], [-6.29, 1.32, 15.99], [-8.81, 6.51, 17.4], [-6.86, 3.67, 17.43], [-6.29, 6.39, 17.51], [-10.07, 0.98, 17.65], [-10.07, 4.72, 17.78], [-9.37, 2.76, 18.28], [-6.85, 1.28, 18.71], [-7.55, 6.56, 19.2], [-7.55, 3.09, 19.3], [-8.82, 4.89, 19.47], [-9.36, 0.38, 19.58], [-6.3, 4.82, 19.61], [-8.83, 2.73, 21.0], [-6.87, 7.11, 21.01], [-6.31, 2.68, 21.03], [-0.01, 4.37, 21.32], [-0.05, 0.83, 21.32], [-9.3, 6.12, 21.88], [-6.79, 4.68, 22.6], [-7.63, 2.67, 22.69], [-7.6, 6.65, 22.87], [-8.93, 1.03, 22.94], [-9.18, 3.64, 23.49], [-6.39, 1.12, 23.15], [-9.38, 0.05, 46.66], [-8.47, 2.33, 47.21], [-9.16, 3.34, 45.16], [-8.24, 5.62, 45.16], [-9.15, 6.97, 43.14], [-8.38, 2.22, 43.17], [-9.15, 3.33, 41.2], [-8.23, 5.61, 41.2], [-9.16, 6.96, 39.24], [-8.37, 2.19, 39.24], [-9.15, 3.33, 37.29], [-8.23, 5.61, 37.29], [-9.16, 6.96, 35.33], [-8.37, 2.19, 35.33], [-9.15, 3.33, 33.37], [-8.23, 5.61, 33.37], [-9.16, 6.96, 31.41], [-8.37, 2.19, 31.41], [-9.15, 3.34, 29.38], [-8.23, 5.66, 29.41], [-9.15, 7.11, 27.43], [-8.44, 2.34, 27.3], [-9.45, 3.71, 25.36], [-8.18, 5.84, 25.45], [-2.66, 4.88, 46.66], [-1.75, 7.16, 47.21], [-2.45, 0.93, 45.16], [-1.52, 3.21, 45.16], [-2.44, 4.56, 43.14], [-1.67, 7.04, 43.17], [-2.44, 0.91, 41.2], [-1.51, 3.2, 41.2], [-2.44, 4.55, 39.24], [-1.65, 7.01, 39.24], [-2.44, 0.91, 37.29], [-1.51, 3.2, 37.29], [-2.44, 4.55, 35.33], [-1.65, 7.01, 35.33], [-2.44, 0.91, 33.37], [-1.51, 3.2, 33.37], [-2.44, 4.55, 31.41], [-1.65, 7.01, 31.41], [-2.46, 0.91, 29.5], [-1.52, 3.18, 29.44], [-2.44, 4.47, 27.42], [-1.59, 6.89, 27.72], [-2.47, 0.74, 25.89], [-1.69, 3.02, 25.45], [-6.02, 2.47, 46.66], [-5.11, 4.74, 47.21], [-5.81, 5.75, 45.16], [-4.88, 0.8, 45.16], [-5.8, 2.14, 43.14], [-5.02, 4.63, 43.17], [-5.8, 5.74, 41.2], [-4.87, 0.78, 41.2], [-5.8, 2.13, 39.24], [-5.01, 4.6, 39.24], [-5.8, 5.74, 37.29], [-4.87, 0.78, 37.29], [-5.8, 2.13, 35.33], [-5.01, 4.6, 35.33], [-5.8, 5.74, 33.37], [-4.87, 0.78, 33.37], [-5.8, 2.13, 31.41], [-5.01, 4.6, 31.41], [-5.82, 5.76, 29.51], [-4.91, 0.79, 29.45], [-5.9, 2.12, 27.44], [-4.99, 4.52, 27.62], [-5.95, 6.01, 26.15], [-4.84, 0.72, 25.63]], "relaxed_positions_A": [[-3.82, 3.31, 6.55], [-1.64, 0.47, 6.59], [-1.22, 3.24, 6.73], [-5.0, 4.9, 7.0], [-5.1, 1.58, 7.03], [-4.19, 6.81, 7.08], [-1.77, 5.32, 7.89], [-2.51, 3.36, 8.31], [-2.5, 7.16, 8.33], [-3.76, 1.67, 8.66], [-4.29, 4.51, 8.76], [-1.22, 1.63, 8.77], [-3.78, 6.79, 10.13], [-1.81, 3.94, 10.18], [-1.26, 6.7, 10.27], [-5.02, 1.24, 10.44], [-5.06, 5.04, 10.59], [-4.33, 3.07, 11.04], [-1.82, 1.58, 11.48], [-2.52, 6.87, 11.99], [-2.52, 3.38, 12.12], [-3.78, 5.2, 12.26], [-4.34, 0.69, 12.34], [-1.26, 5.09, 12.37], [-3.78, 3.04, 13.78], [-1.82, 0.19, 13.82], [-1.26, 2.92, 13.89], [-5.03, 4.74, 14.04], [-5.03, 1.25, 14.16], [-4.34, 6.54, 14.67], [-1.82, 5.05, 15.1], [-2.52, 3.11, 15.61], [-2.52, 6.85, 15.74], [-3.78, 1.43, 15.88], [-4.34, 4.16, 15.96], [-1.26, 1.32, 15.99], [-3.78, 6.51, 17.4], [-1.82, 3.67, 17.43], [-1.26, 6.39, 17.51], [-5.03, 0.98, 17.65], [-5.03, 4.72, 17.78], [-4.33, 2.79, 18.28], [-1.76, 1.29, 18.82], [-2.53, 6.58, 19.25], [-2.56, 3.08, 19.39], [-3.78, 4.95, 19.49], [-4.27, 0.49, 19.59], [-1.25, 4.7, 19.68], [-3.84, 2.91, 21.06], [-1.82, 6.98, 21.17], [-1.3, 2.51, 21.34], [-5.16, 4.51, 21.33], [-5.02, 1.05, 21.45], [-4.59, 6.35, 21.82], [-1.6, 4.73, 22.52], [-2.65, 2.99, 22.93], [-2.83, 6.3, 22.95], [-3.48, 1.14, 22.82], [-4.02, 4.39, 23.2], [-1.81, 6.88, 24.45], [-8.86, 3.31, 6.55], [-6.67, 0.47, 6.59], [-6.25, 3.24, 6.73], [-10.04, 4.9, 7.0], [-0.06, 1.58, 7.03], [-9.23, 6.81, 7.08], [-6.81, 5.32, 7.89], [-7.55, 3.36, 8.31], [-7.53, 7.16, 8.33], [-8.8, 1.67, 8.66], [-9.32, 4.51, 8.76], [-6.26, 1.63, 8.77], [-8.82, 6.79, 10.13], [-6.85, 3.94, 10.18], [-6.3, 6.7, 10.27], [-10.05, 1.24, 10.44], [-0.02, 5.04, 10.59], [-9.37, 3.07, 11.04], [-6.86, 1.58, 11.48], [-7.55, 6.87, 11.99], [-7.55, 3.38, 12.12], [-8.81, 5.2, 12.26], [-9.38, 0.69, 12.34], [-6.29, 5.09, 12.37], [-8.81, 3.04, 13.78], [-6.86, 0.19, 13.82], [-6.29, 2.92, 13.89], [-10.07, 4.74, 14.04], [-10.07, 1.25, 14.16], [-9.38, 6.54, 14.67], [-6.86, 5.05, 15.1], [-7.55, 3.11, 15.61], [-7.55, 6.85, 15.74], [-8.81, 1.43, 15.88], [-9.38, 4.16, 15.96], [-6.29, 1.32, 15.99], [-8.81, 6.51, 17.4], [-6.86, 3.67, 17.43], [-6.29, 6.39, 17.51], [-10.07, 0.98, 17.65], [-10.07, 4.72, 17.78], [-9.38, 2.76, 18.26], [-6.87, 1.27, 18.68], [-7.55, 6.55, 19.2], [-7.56, 3.09, 19.3], [-8.81, 4.89, 19.47], [-9.39, 0.36, 19.57], [-6.3, 4.82, 19.6], [-8.84, 2.7, 20.97], [-6.89, 7.12, 21.0], [-6.33, 2.67, 21.01], [-0.01, 4.36, 21.37], [-0.06, 0.82, 21.33], [-9.31, 6.13, 21.87], [-6.84, 4.68, 22.55], [-7.65, 2.68, 22.66], [-7.62, 6.66, 22.88], [-8.93, 1.04, 22.95], [-9.25, 3.66, 23.37], [-6.4, 1.13, 23.12], [-9.33, -0.04, 46.62], [-8.42, 2.23, 47.17], [-9.12, 3.24, 45.13], [-8.19, 5.53, 45.12], [-9.11, 6.88, 43.11], [-8.33, 2.12, 43.13], [-9.11, 3.23, 41.17], [-8.18, 5.52, 41.17], [-9.11, 6.86, 39.21], [-8.32, 2.09, 39.21], [-9.11, 3.23, 37.25], [-8.18, 5.52, 37.25], [-9.11, 6.86, 35.29], [-8.32, 2.09, 35.29], [-9.11, 3.23, 33.33], [-8.18, 5.52, 33.33], [-9.11, 6.86, 31.37], [-8.32, 2.09, 31.37], [-9.1, 3.25, 29.35], [-8.19, 5.57, 29.36], [-9.09, 7.02, 27.41], [-8.4, 2.25, 27.23], [-9.45, 3.65, 25.3], [-8.12, 5.73, 25.41], [-2.62, 4.79, 46.62], [-1.7, 7.06, 47.17], [-2.4, 0.83, 45.13], [-1.47, 3.11, 45.12], [-2.39, 4.46, 43.11], [-1.62, 6.95, 43.13], [-2.39, 0.82, 41.17], [-1.47, 3.1, 41.17], [-2.39, 4.45, 39.21], [-1.61, 6.92, 39.21], [-2.39, 0.82, 37.25], [-1.47, 3.1, 37.25], [-2.39, 4.45, 35.29], [-1.61, 6.92, 35.29], [-2.39, 0.82, 33.33], [-1.47, 3.1, 33.33], [-2.39, 4.45, 31.37], [-1.61, 6.92, 31.37], [-2.42, 0.81, 29.47], [-1.47, 3.07, 29.4], [-2.41, 4.38, 27.42], [-1.53, 6.79, 27.69], [-2.42, 0.65, 25.87], [-1.67, 2.95, 25.42], [-5.97, 2.37, 46.62], [-5.06, 4.65, 47.17], [-5.76, 5.66, 45.13], [-4.83, 0.7, 45.12], [-5.75, 2.05, 43.11], [-4.98, 4.54, 43.13], [-5.75, 5.64, 41.17], [-4.82, 0.69, 41.17], [-5.75, 2.04, 39.21], [-4.96, 4.51, 39.21], [-5.75, 5.64, 37.25], [-4.82, 0.69, 37.25], [-5.75, 2.04, 35.29], [-4.96, 4.51, 35.29], [-5.75, 5.64, 33.33], [-4.82, 0.69, 33.33], [-5.75, 2.04, 31.37], [-4.96, 4.51, 31.37], [-5.77, 5.65, 29.47], [-4.87, 0.69, 29.4], [-5.85, 1.94, 27.37], [-4.96, 4.36, 27.6], [-5.87, 5.86, 26.12], [-4.79, 0.55, 25.53]], "largest_force_eV_per_A": 0.072}, "notes_on_the_results": {"warnings": ["The joined cell has rearranged, moving an atom of O in HfO₂ by 1.9 Å, and another search could end elsewhere.", "The crystals have begun to react or mix, and the values include that. These atoms have lost at least half of their shortest bonds to their own crystal, and are bonded to the other: 1 O of HfO₂ (from Hf to Ga)."]}, "run_times": ["structure search with the learned potential PET-MAD and D3 (192 atoms): 804 s on 16 vCPUs (AMD EPYC).", "r²SCAN+rVV10 potentials and edges of a bulk crystal in our DFT code, 2 runs (4 to 12 atoms): 5 to 10 s each on 16 vCPUs (AMD EPYC, Intel Xeon).", "HSE06 band edges of a bulk crystal in our DFT code, 2 runs (4 to 12 atoms): 8 to 11 s each on 16 vCPUs (AMD EPYC).", "r²SCAN+rVV10 relaxation of a slab in our DFT code, 7 runs (72 to 192 atoms): 54 to 1,693 s each on 16 vCPUs (AMD EPYC, Intel Xeon).", "r²SCAN+rVV10 single point of a slab in our DFT code, 7 runs (72 to 192 atoms): 33 to 832 s each on 16 vCPUs (AMD EPYC, Intel Xeon)."]}